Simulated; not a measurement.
{"property": "local vibrational modes of a defect", "host": "wurtzite BeO", "formula": "BeO", "defect": "a vacancy of O paired with an interstitial H", "symbol": "v_O–H_i", "charge": "-3", "space_group_of_the_host": "P6_3mc", "series": ["Local modes of an interstitial H paired with another defect, in wurtzite BeO", "Local modes of v_O–H_i in wurtzite BeO, by charge", "Local modes of v_O–H_i(-3) across hosts"], "method": "Every value is calculated by DFT, and not measured, in the plane-wave PAW program VASP 6.6.1, and is in the meta-GGA r²SCAN unless it's under another method's name. The cell has 224 sites, on the lattice of r²SCAN in our DFT code, with one mean-value k-point, a cutoff of 500 eV and the PAW files Be, H_GW and O_GW_new. Its charge has a uniform background, and its forces no correction for that. Each run began with a rough one in PBEsol, from neutral atoms, whose mismatch in charge can set off a BRMIX warning there. The form and spin that it starts from were the lowest at this charge in HSE06, in a search of many sites, shapes and spins in our DFT code, on an earlier build, in which this charge is stable for some Fermi levels. That leaves out states whose carrier spreads into the host's bands. Such a search misses a lower form in about 4% of cases. r²SCAN relaxed that start, and moved the light atom (H#1) by ±0.02 Å along three axes. The other force constants began as the perfect supercell's in r²SCAN, with guessed springs for new bonds. Those that a local mode needs were then calculated, by further moves along it, until at least 95% of it lay along calculated moves. That analysis is by our own code. To compare methods, r²SCAN, the screened hybrid HSE06 and the GGAs PBEsol and RPBE were each set to relax the defect in a cell of 104 sites with one k-point, and to move it there along the highest of those modes, up to three (only the highest of a degenerate set), allowing for a small change in their shape. All keep that one lattice. Each method's own would change its values. A stretch's anharmonic levels solve Schrödinger's equation on r²SCAN's curve along that mode alone. That leaves out its coupling to bends, rotation and the neighbours' own motion, which matters most for H between two atoms or in a strong hydrogen bond. There is no dispersion term, spin–orbit coupling, temperature or zero-point expansion of the lattice.", "lab_check": "For modes of H, r²SCAN passed a check against 43 measured lines, mostly stretches, in Si, Ge, III–V and II–VI compounds and oxides. Taking the anharmonic fundamental where one is given, it was 3.3% off on average and 12% at worst, and its changes between defects in one host were 15% off, with the right sign in all 61 that were over 3%. Ten of those stretches have only a harmonic value, which was 5% too high on average. With the same anharmonic shifts, HSE06 was about 4% off (mostly too high), PBEsol 6% (mostly too low) and RPBE 3%. Over both H and heavier atoms, 45 isotope shifts were 4.6% off. Most of the measured lines were read in abstracts, reviews and tables, and no mode in a gap of the host's bands was among them.", "known_error": "Most defects' modes in such crystals differ by under 3% between this cell and a smaller one. But among those for which the smaller was given up, as here, they differed by up to 15%, and no cell larger than this one was tried. Harder PAW files at 950 eV changed 115 defects' modes by 0.5% on average and 7% at most. Moving every atom changed three defects' by at most 0.2%. A mode near a band's edge can count as local in one cell and not in another, and one can be missed if it's weakly localised, above all in a gap, or if it lies mostly on a displaced neighbour. Under 1,000 cm⁻¹ HSE06's values, which come from its forces, are now and then rough. ", "definitions": "A local mode here lies outside the perfect crystal's phonon bands (over 1% above their top, or in a gap and 2.5% clear of them), and has at least 30% of its kinetic energy on the light atoms and their neighbours. The defect's other atoms may have modes of their own, which are given apart, and only where they were calculated and lie over 2% above the bands. The point group is that of the atoms within about 3 Å of the defect, to 0.05 Å. Modes that it makes degenerate are given as one, at their mean, since the cell's shape and its k-points can split them, and can lower the point group too. Wavenumbers are harmonic unless they're called anharmonic, and are for each element's commonest isotope. Whether a mode shows in infrared absorption or Raman scattering isn't calculated. A light atom's force constants and own wavenumbers are with every other atom held, along its three principal axes, and aren't lines of a spectrum. Its quartiles are those of the wavenumbers among which its kinetic energy along that axis is shared once all atoms move. Inside the host's bands these are rough, since they rest mostly on the perfect crystal's force constants, and are no sharp lines. A small v is a vacancy.", "notes": ["A smaller cell, of 104 sites, was tried first and given up. A light atom's bond came out 4.9% off the search's."], "structure_in_r²SCAN": {"shape": "One H lies between the sites, with 2 Be at 1.33 to 1.43 Å. Of the host's other atoms, these have drawn together: Be–Be from 2.68 to 2.03 Å, O–Be from 2.72 to 1.70 Å, Be–Be from 2.68 to 2.15 Å, Be–Be from 2.69 to 1.89 Å and Be–Be from 2.68 to 2.11 Å, and 2 more pairs. Of the host's other atoms, these have drawn apart: O–Be from 1.65 to 2.58 Å, O–Be from 1.64 to 2.50 Å, Be–O from 1.65 to 2.52 Å and Be–O from 1.65 to 2.37 Å.", "point_group": "C1", "atoms_Å": {"H#1": "0.000 0.000 0.000", "Be#2": "-0.566 -1.014 -0.649", "Be#3": "-1.079 0.797 -0.495", "Be#4": "-1.156 -0.482 1.236"}, "largest_force_left_eV/Å": 0.01}, "electrons_in_r²SCAN": {"net_spin_μB": 0, "least_gap_within_one_spin_at_the_k_point_eV": 3.09, "energies_of_other_net_spins_above_it_unrelaxed_with_104_sites_and_one_k_point_eV": {"2 μB": 2.75}}, "top_of_the_host's_phonon_bands_in_r²SCAN": "1090 cm⁻¹, from the force constants of a perfect cell of 224 sites. Those lack the long-range field of the longest longitudinal optical waves, which may lie higher, or in a gap. Without that field a gap among the optical bands can also close, and a mode in it then isn't listed.", "local_modes": [{"r²SCAN_wavenumber_cm⁻¹": 2096, "degeneracy": 1, "lies": "92% above the host's phonon bands", "motion": "It mainly stretches Be#2–H#1.", "shares_of_its_kinetic_energy": {"H#1": 0.93, "Be#2": 0.06}, "moves_for_a_longest_of_1": {"H#1": "0.52 0.74 0.43", "Be#2": "-0.05 -0.06 -0.04"}, "changes_of_bonds_with_those_moves": {"H#1–Be#2": 1.08, "H#1–Be#3": 0.14}, "direction_of_H#1's_move": "64° from the c axis", "isotopes_in_r²SCAN": [{"change": "D in place of H at H#1", "wavenumber_cm⁻¹": 1539, "shift_cm⁻¹": -557.2, "ratio_of_H's_to_D's": 1.362}], "anharmonic_in_r²SCAN": {"fundamental_cm⁻¹": "not given, as the stretch pulls on the neighbours too hard for one coordinate to describe it, which makes its harmonic value rough too", "change_in_Be#2–H#1_in_Å_and_energy_in_eV": ["-0.335 1.347", "-0.167 0.261", "0.000 0.000", "0.167 0.175", "0.335 0.604", "0.502 1.207"]}, "by_method_with_104_sites_and_one_k_point_cm⁻¹": {"r²SCAN": 2084, "HSE06": 2080, "PBEsol": 2003, "RPBE": 2040}, "methods'_range_as_%_of_their_mean": 3.9}, {"r²SCAN_wavenumber_cm⁻¹": 1724, "degeneracy": 1, "lies": "58% above the host's phonon bands", "motion": "It mainly stretches Be#3–H#1.", "shares_of_its_kinetic_energy": {"H#1": 0.95, "Be#3": 0.03}, "moves_for_a_longest_of_1": {"H#1": "0.77 -0.62 0.14", "Be#3": "-0.05 0.03 -0.02"}, "changes_of_bonds_with_those_moves": {"H#1–Be#3": 1.04}, "direction_of_H#1's_move": "82° from the c axis", "isotopes_in_r²SCAN": [{"change": "D in place of H at H#1", "wavenumber_cm⁻¹": 1253, "shift_cm⁻¹": -470.6, "ratio_of_H's_to_D's": 1.376}], "note": "In a cell of 104 sites with one k-point it changed its shape, or by over 6%, so its value is less sure, and the methods aren't compared on it."}, {"r²SCAN_wavenumber_cm⁻¹": 1201, "degeneracy": 1, "lies": "10% above the host's phonon bands", "motion": "H#1 moves across its bonds to Be#2 and Be#3: a bend, or wag.", "shares_of_its_kinetic_energy": {"H#1": 0.93}, "moves_for_a_longest_of_1": {"H#1": "-0.38 -0.27 0.88"}, "changes_of_bonds_with_those_moves": {"H#1–Be#3": 0.18}, "direction_of_H#1's_move": "28° from the c axis", "isotopes_in_r²SCAN": [{"change": "D in place of H at H#1", "no_value": "It then mixes with other modes, or no longer counts as local."}], "by_method_with_104_sites_and_one_k_point_cm⁻¹": {"r²SCAN": 1156, "HSE06": 1148, "PBEsol": 1149, "RPBE": 1174}, "methods'_range_as_%_of_their_mean": 2.3}], "light_atoms_in_r²SCAN": [{"atom": "H#1", "neighbours_Å": {"Be#2": 1.33, "Be#3": 1.43}, "angle_between_them_°": 86, "principal_axes": [{"axis": "-0.54 -0.73 -0.43", "force_constant_eV/Å²": 15.2, "own_wavenumber_cm⁻¹": 2027, "quartiles_cm⁻¹": [2100, 2100, 2100]}, {"axis": "-0.76 0.64 -0.13", "force_constant_eV/Å²": 10.5, "own_wavenumber_cm⁻¹": 1685, "quartiles_cm⁻¹": [1720, 1720, 1720]}, {"axis": "-0.37 -0.26 0.89", "force_constant_eV/Å²": 5.11, "own_wavenumber_cm⁻¹": 1174, "quartiles_cm⁻¹": [1200, 1200, 1200]}], "harmonic_zero_point_energy_saved_by_D_meV": 87}], "bonds_by_method_with_104_sites_and_one_k_point_Å": {"H#1–Be#2": {"r²SCAN": 1.356, "HSE06": 1.36, "PBEsol": 1.37, "RPBE": 1.361}}, "host_crystal": {"primitive_cell_Å": ["2.6907 0.0000 0.0000", "-1.3454 2.3303 0.0000", "0.0000 0.0000 4.3706"], "supercell_matrices": {"224 sites": [[-3, -5, 1], [-5, -3, -1], [4, 1, -2]], "104 sites": [[-1, -4, 0], [-3, 1, 0], [-1, -2, -2]]}}, "run_times": ["r²SCAN relaxation, force constants and local modes, in VASP, in the small cell (104 atoms): 1,682 s on 16 vCPUs (AMD EPYC).", "r²SCAN relaxation, force constants and local modes, in VASP, in the main cell (224 atoms): 5,014 s on 16 vCPUs (AMD EPYC).", "r²SCAN relaxation and displacements, in VASP, in the small cell (104 atoms): 1,894 s on 16 vCPUs (AMD EPYC).", "HSE06 relaxation and displacements, in VASP, in the small cell (104 atoms): 2,620 s on 16 vCPUs (AMD EPYC).", "PBEsol relaxation and displacements, in VASP, in the small cell (104 atoms): 419 s on 16 vCPUs (Intel Xeon).", "RPBE relaxation and displacements, in VASP, in the small cell (104 atoms): 274 s on 16 vCPUs (AMD EPYC).", "r²SCAN single point at another spin, in VASP, in the small cell (104 atoms): 76 s on 16 vCPUs (AMD EPYC)."]}